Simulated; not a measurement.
{"formula": "Fr3ThF7", "space_group": "Cm", "property": "relaxed structure and formation energy", "method": {"name": "r²SCAN", "program": "our DFT code", "known_error": "On oxides and halides in our tests, it missed measured formation enthalpies by 0.07 eV per atom and volumes by 1% on average."}, "notes": ["The values with spin–orbit coupling rest on a further run, with no atom moved. All the others leave it out. In our tests on ThN and ThTe, the coupling raised the formation energy by 0.01 eV per atom in our DFT code, but by 0.06 and 0.03 in VASP.", "The hull is built from a list of measured and predicted phases of these elements, in the same method. Most of those were relaxed by a learned potential and then loosely by DFT, which in a few left the potential's cell as it was.", "A label such as Fr1 counts that element's sites, in the structure's order.", "The formation energy is relative to bcc Fr (a calculated form, as the solid has never been made), fcc Th and F₂ molecules.", "Our list of phases has no other structure of this formula, so none was compared.", "Nearly all the compounds of Fr from which the hull is built are copies of like elements' compounds, so a missing competing phase is likelier than usual.", "The gap of a halide in r²SCAN is typically 25 to 35% too narrow, by our tests.", "With spin–orbit coupling a gap in r²SCAN is usually too narrow, so it needn't be nearer the real one than the gap without."], "structure": {"cell": {"a": 9.647, "b": 9.227, "c": 7.887, "beta": 124.01}, "sites": [["Fr", "2a", 0, 0, 0], ["Fr", "4b", 0.0005, 0.261, 0.5012], ["Th", "2a", 0.4558, 0, 0.9689], ["F", "2a", 0.1659, 0, 0.7677], ["F", "2a", 0.3706, 0, 0.1886], ["F", "2a", 0.6226, 0, 0.8466], ["F", "4b", 0.1269, 0.3293, 0.2037], ["F", "4b", 0.3749, 0.2079, 0.7749]], "relaxed_in": "r²SCAN", "before_relaxation": {"source": "a guess, made by putting other elements into another crystal's structure, with its cell estimated from like compounds, by learned potentials and a fit to DFT's volumes", "space_group": "Cm", "cell": {"a": 9.61, "b": 9.305, "c": 7.867, "beta": 124.14}, "sites": [["Fr", "2a", 0, 0, 0], ["Fr", "4b", 0.0016, 0.2595, 0.5021], ["Th", "2a", 0.4597, 0, 0.9729], ["F", "2a", 0.1613, 0, 0.7671], ["F", "2a", 0.3716, 0, 0.1969], ["F", "2a", 0.6304, 0, 0.8489], ["F", "4b", 0.1286, 0.3228, 0.2097], ["F", "4b", 0.374, 0.2101, 0.7719]]}}, "values": {"formation_energy_eV_per_atom": -3.62, "energy_above_hull_meV_per_atom": 4, "band_gap_eV": 6.14, "gap_is_direct": true, "least_direct_gap_eV": 6.14, "density_g_per_cm3": 5.9, "volume_Å3_per_atom": 26.45, "magnetic_order": "none", "formation_energy_with_spin_orbit_eV_per_atom": -3.622, "band_gap_with_spin_orbit_eV": 5.86, "least_direct_gap_with_spin_orbit_eV": 5.92, "dimensions_of_bonding": 3, "is_polar": true, "nearest_neighbours_Å": {"Th–F": 2.28, "Fr–F": 3.0}, "neighbours": {"Fr1": "7 F at 3.01 to 3.33 Å", "Fr2": "7 F at 3.00 to 3.25 Å", "Th": "7 F at 2.28 to 2.32 Å", "F1, F2, F3, F4 and F5": "1 Th at 2.28 to 2.32 Å and 3 Fr at 3.00 to 3.33 Å"}, "lowest_mixture_of_other_formulas": [{"formula": "Fr2ThF6", "space_group": "P-62m", "share_of_atoms": 0.818, "formation_energy_eV_per_atom": -3.816, "structure_is_by_analogy": true}, {"formula": "FrF", "space_group": "Fm-3m", "share_of_atoms": 0.182, "formation_energy_eV_per_atom": -2.761, "structure_is_by_analogy": true}], "energy_above_that_mixture_meV_per_atom": 4}, "notes_on_the_results": {"notes": ["DFT reaches this structure both by itself and after a learned potential has taken the relaxation's first steps. No distortion of lower symmetry was looked for, except any that an order of spins or orbitals brings, so the crystal may be unstable against one.", "The relaxed crystal is itself among the listed phases, one built by analogy with a form of Cs₃ThF₇.", "Francium and thorium have no stable isotopes, so this crystal is radioactive.", "No moments survive from a start with parallel spins.", "The band gap is direct, at Γ."]}, "run_times": {"relaxation_and_ground_state": ["The learned potential PET-MAD, first guess at the structure, which DFT may not use (11 atoms): 11 s on 4 vCPUs (AMD EPYC).", "Our DFT code, r²SCAN single point, 4 runs (11 atoms): from 15 s (24 k-points) to 69 s (32 k-points, spin-polarised) on 4 vCPUs (Intel Xeon), summing to 3.3 min.", "Our DFT code, r²SCAN relaxation, 3 runs (11 atoms): from 37 s (32 k-points, 2 steps) to 90 s (32 k-points, 8 steps) on 4 vCPUs (Intel Xeon), summing to 3.1 min.", "Our DFT code, r²SCAN single point with band energies (11 atoms, 32 k-points, bands at 88 k-points): 19 s on 16 vCPUs (Intel Xeon).", "Our DFT code, r²SCAN single point with band energies (11 atoms, 32 k-points, bands at 5 k-points): 22 s on 4 vCPUs (Intel Xeon).", "Our DFT code, r²SCAN+SOC single point with band energies, 2 runs (11 atoms, 24 k-points): 36 s (bands at 11 k-points) and 3.6 min (with a search for the band edges over many further k-points) on 16 vCPUs (Intel Xeon).", "Together these used 1.7 vCPU-hours."]}}